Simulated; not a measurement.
{"material": "R-3m Bi(0001) on P-4m2 Ga₂AsP(100) [zincblende (110)]", "family": "metals on semiconductors and insulators", "design": {"substrate": "Ga2AsP", "film": "Bi", "fit": 1}, "method": "One abrupt interface between two stoichiometric slabs in vacuum, at 0 K, with the film strained to the substrate. Indices are on the axes of each space group's standard setting. Each crystal was relaxed beforehand in r²SCAN+rVV10 in VASP. The learned potential PET-MAD ranked its faces and endings, and with D3 chose the arrangement, and but for magnetic metals and some other magnets set the film's thinning and inner displacements and each slab's far face, which DFT holds as they are. r²SCAN+rVV10 in our DFT code (PAW, 480 eV, dipole correction) relaxed up to 6 Å on each side of the interface, and the same atoms of each slab alone, for up to three pairs of endings. The values are those of the pair with the highest work of separation less the cost of its two cuts, which is the potential's less what the bare slabs gain in DFT. Band edges are those of the unstrained bulk crystals in HSE06, plus any spin–orbit shift from r²SCAN in VASP, lined up by the atoms' potentials in each slab's middle, and followed to the interface along any field there.", "check_against_measurements": {"summary": "The barriers were compared with published measurements on 249 pairs, whatever face was measured and with a pair's two barriers related by its measured gap, and were 0.45 eV off for electrons and 0.53 for holes (root mean square), with the largest misses on wide gaps. Their differences between two substrates under one metal beat predicting none, though for electrons only narrowly without the gaps of over 5 eV, but those between two metals on one substrate didn't: they were 0.44 eV off against 0.38, though 70% of those measured at 0.2 eV or more had the right sign. The works were compared with those of 62 pairs, mostly from liquid drops on ceramics or glass and then raised by 28% (the median by which the solid metals' calculated surface energies exceed their liquids' measured surface tensions), and were 0.76 J/m² too high on average, most of all on nitrides, SiC and diamond, and their differences were worse than predicting none (1.04 against 0.54 J/m²). The dipole is unchecked. Where two metals' barriers were calculated to differ by 0.65 eV or more, the measured difference was typically a third of that, so a ranking of metals is the calculation's, and may not hold in real contacts. The 25 electron barriers that were calculated at 0.6 eV or less, with 1.5 eV or more for holes, were 0.5 eV too low on average. About a fifth of the library was added after this comparison: most of its magnets, ordered alloys and semimetals, every crystal of over 24 atoms, and those with Pr, Nd or a noble gas. Eleven electron barriers with those metals, seven of them Cr's, were then 0.77 eV off, or 0.43 without Cr on BN, which was 2.2 eV too low. Three more were stopped unfinished.", "properties": {"electron barrier": {"bar": "missed, with an error in a change of substrate of 0.63 eV, against a bar of 0.40 and 1.31 for predicting no change", "least_change_taken_as_resolved": "0.65 eV"}, "hole barrier": {"bar": "missed, with an error in a change of substrate of 0.80 eV, against a bar of 0.40 and 1.71 for predicting no change", "least_change_taken_as_resolved": "0.8 eV"}}, "failed": {"a barrier's change between two metals on one substrate": "an error of 0.44 eV, against a bar of 0.40 and 0.38 for predicting no change", "work of separation": "an error in a change of 1.04 J/m², against a bar of 0.45 and 0.54 for predicting no change"}}, "known_limit": "Against measurements of liquid metals on crystals with a gap, this method's works of separation did worse than predicting no change. They are those of ideal, clean faces, and can be many times the measured ones, above all on diamond, SiC and nitrides.", "warnings": ["Under this face, Ga₂AsP's ordered cell has planes with unlike shares of As and P, where a random alloy's are alike. So its bare levels and the values belong to this ordering and ending, and needn't be the alloy's.", "Ga₂AsP is a small ordered cell, which stands for a crystal whose mixed atoms are usually disordered. Its gap and band edges may differ from a random one's by a few tenths of an eV.", "Nothing tests how far the two crystals would react in time, or whether this interface could be grown. Other faces, endings or oxygen contents can give very different values."], "caution": "Some of these results are doubtful; see the notes after them.", "substrate": {"formula": "Ga2AsP", "space_group": "P-4m2", "lattice_lengths_A": [3.912, 3.912, 5.561], "face": "(100)", "cells_in_the_ending": 1, "outer_planes_before_relaxing": "GaP, GaAs at 2.0 Å", "on_the_relaxed_bare_face": "each element's outermost atom lies at a depth of 0.0 Å for P, 0.5 Å for Ga and 2.1 Å for As", "hse06_gap_eV": 1.76, "r2scan_rvv10_gap_without_spin_orbit_coupling_eV": 1.45, "spin_orbit_coupling_included": true, "bare_ionisation_energy_eV": 5.4, "bare_electron_affinity_eV": 3.64}, "film": {"formula": "Bi", "space_group": "R-3m", "lattice_lengths_A": [4.524, 4.524, 12.052], "face": "(0001)", "cells_in_the_ending": 1, "outer_planes_before_relaxing": "Bi, Bi at 1.6 Å", "note": "The lattice lengths are the unstrained crystal's, and the bare levels the strained film's.", "bare_work_function_eV": 4.04}, "fit": "5 cells of Bi(0001) on 4 of Ga₂AsP(100), with [10-10] along [010], in 87.0 Å² and 126 atoms; the film is strained by −0.1% and −1.7% in the plane and +1.5% along its normal", "values": {"electron_barrier_eV": 1.03, "hole_barrier_eV": 0.73, "work_of_separation_J_per_m2": 0.44, "shortest_distance_across_A": 2.92, "interface_dipole_eV": -0.62}, "standard_errors": {}, "definitions": {"electron_barrier_eV": "The substrate's conduction edge less the Fermi level.", "hole_barrier_eV": "The Fermi level less the substrate's valence edge.", "work_of_separation_J_per_m2": "The energy to part the interface into two relaxed slabs, with the film still strained.", "shortest_distance_across_A": "The shortest distance between an atom of the substrate and one of the film.", "interface_dipole_eV": "How far joining raises the film's levels against the substrate's, from where a common vacuum level puts them."}, "search": ["the learned potential PET-MAD, with D3's dispersion, relaxed 32 placings of 2 pairs of endings, and has a work of separation of 0.46 J/m² for this one", "Ga₂AsP ends, before relaxing and in one cell of its face, in GaP, GaAs at 2.0 Å", "Bi ends, before relaxing and in one cell of its face, in Bi, Bi at 1.6 Å", "Ga₂AsP's indices are on its ordered cell's axes, and its (100) is the (110) face of its parent zincblende"], "other_endings": ["in the same DFT with Ga₂AsP ending in GaAs, GaP at 2.0 Å, which ranks 0.06 J/m² behind: electron barrier 0.86 eV, hole barrier 0.90 eV, dipole −0.43 eV and work of separation 0.38 J/m², with a bare ionisation energy of 5.38 eV for Ga₂AsP and Bi–Ga nearest across (its joined cell's furthest atom, of Ga, moved 0.61 Å)"], "bonding": "shortest distance across 2.92 Å (Bi–Ga, the film's atom first); contacts within 1.17 times their covalent radii and 0.7 Å of both atoms' shortest: Bi–Ga 2.3 per nm² at 2.92–2.99 Å", "structure": {"cell_A": [[-7.824, 0.0, 0.0], [-3.912, -11.122, 0.0], [0.0, 0.0, 48.0]], "symbols": "Ga As Ga P Ga As Ga P Ga As Ga P Ga As Ga P Ga As Ga P Ga As Ga P Ga As Ga P Ga As Ga P Ga As Ga P Ga As Ga P Ga As Ga P Ga As Ga P Ga As Ga P Ga As Ga P Ga As Ga P Ga As Ga P Ga As Ga P Ga As Ga P Ga As Ga P Ga As Ga P Ga As Ga P Ga As Ga P Ga As Ga P Ga As Ga P Bi Bi Bi Bi Bi Bi Bi Bi Bi Bi Bi Bi Bi Bi Bi Bi Bi Bi Bi Bi Bi Bi Bi Bi Bi Bi Bi Bi Bi Bi", "substrate_atoms": 96, "positions_from_the_learned_potential_A": [[-5.87, -1.01, 7.57], [-7.82, -5.39, 6.83], [-7.82, -4.13, 8.96], [-5.86, -2.78, 9.1], [-5.86, -1.41, 11.05], [-7.82, -5.52, 10.99], [-7.82, -4.12, 12.98], [-5.87, -2.78, 12.98], [-5.87, -1.44, 14.94], [-7.82, -5.56, 14.94], [-7.82, -4.12, 16.89], [-5.87, -2.78, 16.89], [-5.87, -1.44, 18.85], [-7.82, -5.56, 18.85], [-7.82, -4.12, 20.8], [-5.87, -2.78, 20.8], [-5.87, -1.44, 22.76], [-7.82, -5.56, 22.76], [-7.83, -4.14, 24.74], [-5.88, -2.78, 24.7], [-5.86, -1.45, 26.67], [-7.84, -5.59, 26.71], [-7.84, -3.94, 28.47], [-5.86, -2.67, 28.69], [-1.96, -1.01, 7.57], [-3.91, -5.39, 6.83], [-3.91, -4.13, 8.96], [-1.95, -2.78, 9.1], [-1.95, -1.41, 11.05], [-3.91, -5.52, 10.99], [-3.91, -4.12, 12.98], [-1.96, -2.78, 12.98], [-1.96, -1.44, 14.94], [-3.91, -5.56, 14.94], [-3.91, -4.12, 16.89], [-1.96, -2.78, 16.89], [-1.96, -1.44, 18.85], [-3.91, -5.56, 18.85], [-3.91, -4.12, 20.8], [-1.96, -2.78, 20.8], [-1.96, -1.44, 22.76], [-3.91, -5.56, 22.76], [-3.92, -4.11, 24.69], [-1.96, -2.77, 24.72], [-1.98, -1.44, 26.69], [-3.92, -5.6, 26.62], [-3.91, -3.84, 28.21], [-1.98, -2.65, 28.73], [-5.87, -6.57, 7.57], [-7.82, -10.95, 6.83], [-7.82, -9.69, 8.96], [-5.86, -8.34, 9.1], [-5.86, -6.97, 11.05], [-7.82, -11.08, 10.99], [-7.82, -9.68, 12.98], [-5.87, -8.34, 12.98], [-5.87, -7.0, 14.94], [-3.91, 0.0, 14.94], [-7.82, -9.68, 16.89], [-5.87, -8.34, 16.89], [-5.87, -7.0, 18.85], [-3.91, 0.0, 18.85], [-7.82, -9.68, 20.8], [-5.87, -8.34, 20.8], [-5.87, -7.0, 22.76], [-3.91, 0.0, 22.76], [-7.83, -9.7, 24.73], [-5.88, -8.35, 24.71], [-5.87, -7.03, 26.68], [-7.83, -11.11, 26.73], [-7.85, -9.37, 28.43], [-5.83, -8.21, 28.71], [-9.78, -6.57, 7.57], [-3.91, -10.95, 6.83], [-3.91, -9.69, 8.96], [-9.78, -8.34, 9.1], [-9.78, -6.97, 11.05], [-3.91, -11.08, 10.99], [-3.91, -9.68, 12.98], [-9.78, -8.34, 12.98], [-9.78, -7.0, 14.94], [0.0, 0.0, 14.94], [-3.91, -9.68, 16.89], [-9.78, -8.34, 16.89], [-9.78, -7.0, 18.85], [0.0, 0.0, 18.85], [-3.91, -9.68, 20.8], [-9.78, -8.34, 20.8], [-9.78, -7.0, 22.76], [0.0, 0.0, 22.76], [-3.92, -9.69, 24.71], [-9.78, -8.36, 24.7], [-9.79, -7.03, 26.65], [-7.83, -0.04, 26.67], [-3.92, -9.52, 28.42], [-9.85, -8.17, 28.7], [-5.31, -4.53, 41.17], [-6.62, -6.75, 39.55], [-4.05, -6.77, 36.98], [-5.37, -4.54, 35.35], [-10.7, -8.97, 32.82], [-4.11, -6.75, 31.09], [-9.22, -6.76, 41.17], [-10.54, -8.98, 39.55], [-7.96, -8.99, 36.98], [-9.28, -6.76, 35.37], [-2.67, -0.13, 32.98], [-8.01, -9.12, 31.42], [-5.31, -0.08, 41.17], [-6.62, -2.31, 39.55], [-4.05, -2.32, 36.98], [-5.37, -0.09, 35.37], [-2.82, -4.57, 32.85], [-4.08, -2.25, 31.3], [-5.31, -8.98, 41.17], [-2.71, -0.08, 39.55], [-0.14, -0.1, 36.98], [-5.37, -9.0, 35.37], [-6.72, -2.28, 32.82], [-0.21, -0.05, 31.15], [-1.39, -2.31, 41.17], [-2.71, -4.53, 39.55], [-7.96, -4.54, 36.98], [-1.45, -2.33, 35.37], [-6.6, -6.8, 32.85], [-8.0, -4.6, 31.33]], "relaxed_positions_A": [[-5.87, -1.01, 7.57], [-7.82, -5.39, 6.83], [-7.82, -4.13, 8.96], [-5.86, -2.78, 9.1], [-5.86, -1.41, 11.05], [-7.82, -5.52, 10.99], [-7.82, -4.12, 12.98], [-5.87, -2.78, 12.98], [-5.87, -1.44, 14.94], [-7.82, -5.56, 14.94], [-7.82, -4.12, 16.89], [-5.87, -2.78, 16.89], [-5.87, -1.44, 18.85], [-7.82, -5.56, 18.85], [-7.82, -4.12, 20.8], [-5.87, -2.78, 20.8], [-5.87, -1.44, 22.76], [-7.82, -5.56, 22.76], [-7.83, -4.13, 24.74], [-5.88, -2.78, 24.71], [-5.87, -1.46, 26.68], [-7.84, -5.59, 26.71], [-7.85, -3.93, 28.48], [-5.88, -2.66, 28.7], [-1.96, -1.01, 7.57], [-3.91, -5.39, 6.83], [-3.91, -4.13, 8.96], [-1.95, -2.78, 9.1], [-1.95, -1.41, 11.05], [-3.91, -5.52, 10.99], [-3.91, -4.12, 12.98], [-1.96, -2.78, 12.98], [-1.96, -1.44, 14.94], [-3.91, -5.56, 14.94], [-3.91, -4.12, 16.89], [-1.96, -2.78, 16.89], [-1.96, -1.44, 18.85], [-3.91, -5.56, 18.85], [-3.91, -4.12, 20.8], [-1.96, -2.78, 20.8], [-1.96, -1.44, 22.76], [-3.91, -5.56, 22.76], [-3.92, -4.1, 24.69], [-1.96, -2.77, 24.72], [-1.98, -1.45, 26.71], [-3.92, -5.59, 26.64], [-3.92, -3.81, 28.23], [-1.98, -2.64, 28.75], [-5.87, -6.57, 7.57], [-7.82, -10.95, 6.83], [-7.82, -9.69, 8.96], [-5.86, -8.34, 9.1], [-5.86, -6.97, 11.05], [-7.82, -11.08, 10.99], [-7.82, -9.68, 12.98], [-5.87, -8.34, 12.98], [-5.87, -7.0, 14.94], [-3.91, 0.0, 14.94], [-7.82, -9.68, 16.89], [-5.87, -8.34, 16.89], [-5.87, -7.0, 18.85], [-3.91, 0.0, 18.85], [-7.82, -9.68, 20.8], [-5.87, -8.34, 20.8], [-5.87, -7.0, 22.76], [-3.91, 0.0, 22.76], [-7.83, -9.69, 24.74], [-5.87, -8.34, 24.71], [-5.87, -7.03, 26.69], [-7.84, -11.11, 26.74], [-7.86, -9.37, 28.44], [-5.85, -8.2, 28.74], [-9.78, -6.57, 7.57], [-3.91, -10.95, 6.83], [-3.91, -9.69, 8.96], [-9.78, -8.34, 9.1], [-9.78, -6.97, 11.05], [-3.91, -11.08, 10.99], [-3.91, -9.68, 12.98], [-9.78, -8.34, 12.98], [-9.78, -7.0, 14.94], [0.0, 0.0, 14.94], [-3.91, -9.68, 16.89], [-9.78, -8.34, 16.89], [-9.78, -7.0, 18.85], [0.0, 0.0, 18.85], [-3.91, -9.68, 20.8], [-9.78, -8.34, 20.8], [-9.78, -7.0, 22.76], [0.0, 0.0, 22.76], [-3.92, -9.68, 24.72], [-9.78, -8.35, 24.7], [-9.8, -7.03, 26.67], [-7.83, -0.03, 26.68], [-3.92, -9.5, 28.43], [-9.85, -8.16, 28.72], [-5.31, -4.52, 41.17], [-6.63, -6.74, 39.55], [-4.05, -6.76, 36.98], [-5.37, -4.53, 35.34], [-10.7, -8.98, 32.81], [-4.08, -6.73, 31.07], [-9.22, -6.74, 41.17], [-10.54, -8.97, 39.55], [-7.96, -8.98, 36.98], [-9.28, -6.75, 35.34], [-2.63, -0.12, 33.0], [-7.99, -9.13, 31.42], [-5.31, -0.07, 41.17], [-6.63, -2.29, 39.55], [-4.05, -2.31, 36.98], [-5.36, -0.08, 35.35], [-2.79, -4.57, 32.87], [-4.04, -2.23, 31.31], [-5.31, -8.97, 41.17], [-2.72, -0.07, 39.55], [-0.14, -0.08, 36.98], [-5.36, -8.98, 35.36], [-6.71, -2.27, 32.82], [-0.19, -0.08, 31.1], [-1.4, -2.3, 41.17], [-2.72, -4.52, 39.55], [-7.96, -4.53, 36.98], [-1.45, -2.32, 35.36], [-6.58, -6.81, 32.85], [-7.98, -4.61, 31.31]], "largest_force_eV_per_A": 0.028}, "notes_on_the_results": {"warnings": ["Bi has few states at its Fermi level, which its faces, strain or doping can therefore move, and it's calculated without spin–orbit coupling."]}, "run_times": ["structure search with the learned potential PET-MAD and D3 (126 atoms): 170 s on 16 vCPUs (AMD EPYC).", "r²SCAN+rVV10 potentials and edges of a bulk crystal in our DFT code (4 atoms): 7 s on 16 vCPUs (Intel Xeon).", "HSE06 band edges of a bulk crystal in our DFT code (4 atoms): 6 s on 16 vCPUs (AMD EPYC).", "r²SCAN+rVV10 relaxation of a slab in our DFT code, 5 runs (30 to 126 atoms): 26 to 220 s each on 16 vCPUs (Intel Xeon).", "r²SCAN+rVV10 single point of a slab in our DFT code, 2 runs (126 atoms): 190 to 252 s each on 60 vCPUs (AMD EPYC).", "r²SCAN+rVV10 single point of a slab in our DFT code, 3 runs (30 to 96 atoms): 54 to 502 s each on 16 vCPUs (Intel Xeon)."]}